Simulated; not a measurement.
{"series": "Wet etching by H₂O₂ with HCl, as an oxidant, with 3 further water molecules: M–H with three M′H₃ groups", "what_changes": "the elements M and M′", "about": "These values are gathered from the members' own records, and the series may have further members that aren't given here. A pair of members is compared in the methods that have both. The methods disagree on it if two put it in opposite orders, each by more than any stated margin, and it's otherwise too close to tell if one is within that margin. Signs are counted likewise. A percentage is null where the mean size is within the margin. Agreement between methods doesn't show that they're right.", "quantities": [{"quantity": "the free-energy barrier at 25 °C, in kJ/mol, as the largest rise from the separate reactants, their complex or an intermediate", "methods_and_checks": ["Each cluster is a free molecule, whose name gives the bond that breaks after a dash, or as atoms 1 and 2 of its SMILES, and one step's rate isn't a film's etch rate. The functionals' values are def2-TZVPD single points by PySCF 2.15.1, in SMD water unless another continuum is named, on B3LYP-D4's structures, which a learned potential proposed, and with B3LYP-D4's vibrations. Any CCSD(T) is Psi4 1.11's DLPNO, with MP2's correction to the basis limit and ωB97M-V's solvation. The separate reactants are the cluster alone, and the etchant with its waters, each at 1 mol/L but for water, which is pure. Every method's barrier is along the path whose top is the lowest found by ωB97M-V, though it may start from a minimum beside that path, and every method's highest free energy is on that same path, which needn't be the lowest by the other methods. These calculations missed their check against measurements. ωB97M-V's barriers are 13 kJ/mol (17%) off on average for molecules in water, and order 49 of 53 clearly different pairs rightly, but its differences are about as far off as the measured ones are large. Against films' etch rates it's 27 kJ/mol (30%) off for Si, Ge and their compounds, and 44 (54%) too low for metals' oxides. It orders only 24 of 35 clear pairs of films rightly, and wrongly makes nitride faster than silica in dilute HF, and Ge slower than Si in H₂O₂.", "In our oxidations by peroxides, ωB97M-V is on average 14 kJ/mol (about 12% of the barrier) above CCSD(T) at 100 highest saddles whose O–O is over 1.7 Å, by up to 49, but on average level with it at 292 shorter ones. So a barrier with a long O–O is probably too high, and its choice between two mechanisms with unlike O–O lengths is unreliable.", "The products' complex is the lowest oxidised form that was found, which may lie further steps beyond the last saddle.", "The etchant's parts start together, and the cost of bringing them together from a dilute bath is left out."], "members": [{"member": "Si(SiH₃)₃–H", "note": "Oxidation in one step. Its zero leaves out the coming together of Cl⁻, H₃O⁺ and H₂O₂ from a dilute bath, whose free energy is +42 kJ/mol by ωB97M-V at 1 mol/L, from three waters round each.", "ωB97M-V": 139.1, "PBE0-D3(BJ)": 117.2, "r²SCAN-D4": 85.1, "LC-ωPBE-D3(BJ)": 159.7, "ωB97M-V in C-PCM": 138.7}, {"member": "Si(GeH₃)₃–H", "note": "Oxidation in one step. Its zero leaves out the coming together of Cl⁻, H₃O⁺ and H₂O₂ from a dilute bath, whose free energy is +42 kJ/mol by ωB97M-V at 1 mol/L, from three waters round each.", "ωB97M-V": 138.5, "PBE0-D3(BJ)": 115.4, "r²SCAN-D4": 83.6, "LC-ωPBE-D3(BJ)": 158.0, "ωB97M-V in C-PCM": 140.1}, {"member": "Ge(SiH₃)₃–H", "note": "Oxidation in one step. Its zero leaves out the coming together of Cl⁻, H₃O⁺ and H₂O₂ from a dilute bath, whose free energy is +42 kJ/mol by ωB97M-V at 1 mol/L, from three waters round each.", "ωB97M-V": 125.2, "PBE0-D3(BJ)": 105.1, "r²SCAN-D4": 75.3, "LC-ωPBE-D3(BJ)": 144.7, "ωB97M-V in C-PCM": 125.7}, {"member": "Ge(GeH₃)₃–H", "note": "Oxidation in one step. Its zero leaves out the coming together of Cl⁻, H₃O⁺ and H₂O₂ from a dilute bath, whose free energy is +42 kJ/mol by ωB97M-V at 1 mol/L, from three waters round each.", "ωB97M-V": 123.1, "PBE0-D3(BJ)": 102.5, "r²SCAN-D4": 73.0, "LC-ωPBE-D3(BJ)": 142.1, "ωB97M-V in C-PCM": 136.9}], "agreement": {"margin": 4.0, "all methods": {"on_each_member's_sign": {"agree": 4, "disagree": 0}, "on_each_pair's_order": {"agree": 2, "disagree": 0, "too_close_to_tell": 4}}, "PBE0-D3(BJ) against ωB97M-V": {"on_each_member's_sign": {"agree": 4, "disagree": 0}, "on_each_pair's_order": {"agree": 4, "disagree": 0, "too_close_to_tell": 2}, "mean_difference": -21.4, "mean_absolute_difference_as_percent_of_the_mean_size": 16.3, "mean_absolute_difference_in_changes_between_members_as_percent_of_their_mean_size": 16.8}, "r²SCAN-D4 against ωB97M-V": {"on_each_member's_sign": {"agree": 4, "disagree": 0}, "on_each_pair's_order": {"agree": 4, "disagree": 0, "too_close_to_tell": 2}, "mean_difference": -52.2, "mean_absolute_difference_as_percent_of_the_mean_size": 39.7, "mean_absolute_difference_in_changes_between_members_as_percent_of_their_mean_size": 30.8}, "LC-ωPBE-D3(BJ) against ωB97M-V": {"on_each_member's_sign": {"agree": 4, "disagree": 0}, "on_each_pair's_order": {"agree": 4, "disagree": 0, "too_close_to_tell": 2}, "mean_difference": 19.6, "mean_absolute_difference_as_percent_of_the_mean_size": 14.9, "mean_absolute_difference_in_changes_between_members_as_percent_of_their_mean_size": 7.8}, "ωB97M-V in C-PCM against ωB97M-V": {"on_each_member's_sign": {"agree": 4, "disagree": 0}, "on_each_pair's_order": {"agree": 2, "disagree": 0, "too_close_to_tell": 4}, "mean_difference": 3.88, "mean_absolute_difference_as_percent_of_the_mean_size": 3.1, "mean_absolute_difference_in_changes_between_members_as_percent_of_their_mean_size": 71.3}}}, {"quantity": "the path's highest free energy above the separate reactants at 25 °C, in kJ/mol", "methods_and_checks": ["Each cluster is a free molecule, whose name gives the bond that breaks after a dash, or as atoms 1 and 2 of its SMILES, and one step's rate isn't a film's etch rate. The functionals' values are def2-TZVPD single points by PySCF 2.15.1, in SMD water unless another continuum is named, on B3LYP-D4's structures, which a learned potential proposed, and with B3LYP-D4's vibrations. Any CCSD(T) is Psi4 1.11's DLPNO, with MP2's correction to the basis limit and ωB97M-V's solvation. The separate reactants are the cluster alone, and the etchant with its waters, each at 1 mol/L but for water, which is pure. Every method's barrier is along the path whose top is the lowest found by ωB97M-V, though it may start from a minimum beside that path, and every method's highest free energy is on that same path, which needn't be the lowest by the other methods. These calculations missed their check against measurements. ωB97M-V's barriers are 13 kJ/mol (17%) off on average for molecules in water, and order 49 of 53 clearly different pairs rightly, but its differences are about as far off as the measured ones are large. Against films' etch rates it's 27 kJ/mol (30%) off for Si, Ge and their compounds, and 44 (54%) too low for metals' oxides. It orders only 24 of 35 clear pairs of films rightly, and wrongly makes nitride faster than silica in dilute HF, and Ge slower than Si in H₂O₂.", "In our oxidations by peroxides, ωB97M-V is on average 14 kJ/mol (about 12% of the barrier) above CCSD(T) at 100 highest saddles whose O–O is over 1.7 Å, by up to 49, but on average level with it at 292 shorter ones. So a barrier with a long O–O is probably too high, and its choice between two mechanisms with unlike O–O lengths is unreliable.", "The products' complex is the lowest oxidised form that was found, which may lie further steps beyond the last saddle.", "The etchant's parts start together, and the cost of bringing them together from a dilute bath is left out."], "members": [{"member": "Si(SiH₃)₃–H", "ωB97M-V": 139.1, "PBE0-D3(BJ)": 117.2, "r²SCAN-D4": 85.1, "LC-ωPBE-D3(BJ)": 159.7, "ωB97M-V in C-PCM": 138.7}, {"member": "Si(GeH₃)₃–H", "ωB97M-V": 138.5, "PBE0-D3(BJ)": 115.4, "r²SCAN-D4": 83.6, "LC-ωPBE-D3(BJ)": 158.0, "ωB97M-V in C-PCM": 140.1}, {"member": "Ge(SiH₃)₃–H", "ωB97M-V": 125.2, "PBE0-D3(BJ)": 105.1, "r²SCAN-D4": 75.3, "LC-ωPBE-D3(BJ)": 144.7, "ωB97M-V in C-PCM": 125.7}, {"member": "Ge(GeH₃)₃–H", "ωB97M-V": 123.1, "PBE0-D3(BJ)": 102.5, "r²SCAN-D4": 73.0, "LC-ωPBE-D3(BJ)": 142.1, "ωB97M-V in C-PCM": 136.9}], "agreement": {"margin": 4.0, "all methods": {"on_each_member's_sign": {"agree": 4, "disagree": 0}, "on_each_pair's_order": {"agree": 2, "disagree": 0, "too_close_to_tell": 4}}, "PBE0-D3(BJ) against ωB97M-V": {"on_each_member's_sign": {"agree": 4, "disagree": 0}, "on_each_pair's_order": {"agree": 4, "disagree": 0, "too_close_to_tell": 2}, "mean_difference": -21.4, "mean_absolute_difference_as_percent_of_the_mean_size": 16.3, "mean_absolute_difference_in_changes_between_members_as_percent_of_their_mean_size": 16.8}, "r²SCAN-D4 against ωB97M-V": {"on_each_member's_sign": {"agree": 4, "disagree": 0}, "on_each_pair's_order": {"agree": 4, "disagree": 0, "too_close_to_tell": 2}, "mean_difference": -52.2, "mean_absolute_difference_as_percent_of_the_mean_size": 39.7, "mean_absolute_difference_in_changes_between_members_as_percent_of_their_mean_size": 30.8}, "LC-ωPBE-D3(BJ) against ωB97M-V": {"on_each_member's_sign": {"agree": 4, "disagree": 0}, "on_each_pair's_order": {"agree": 4, "disagree": 0, "too_close_to_tell": 2}, "mean_difference": 19.6, "mean_absolute_difference_as_percent_of_the_mean_size": 14.9, "mean_absolute_difference_in_changes_between_members_as_percent_of_their_mean_size": 7.8}, "ωB97M-V in C-PCM against ωB97M-V": {"on_each_member's_sign": {"agree": 4, "disagree": 0}, "on_each_pair's_order": {"agree": 2, "disagree": 0, "too_close_to_tell": 4}, "mean_difference": 3.88, "mean_absolute_difference_as_percent_of_the_mean_size": 3.1, "mean_absolute_difference_in_changes_between_members_as_percent_of_their_mean_size": 71.3}}}]}